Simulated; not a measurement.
{"material": "Aem2 Bi₂TeO₅(100) on I4/mmm SnF₄(001)", "family": "junctions of semiconductors and insulators", "design": {"substrate": "SnF4", "film": "Bi2TeO5", "fit": 1}, "method": "One abrupt interface between two stoichiometric slabs in vacuum, at 0 K, with the film strained to the substrate. Indices are on the axes of each space group's standard setting. Each crystal was relaxed beforehand in r²SCAN+rVV10 in VASP. The learned potential PET-MAD ranked its faces and endings, and with D3 chose the arrangement, and but for magnetic metals and some other magnets set the film's thinning and inner displacements and each slab's far face, which DFT holds as they are. r²SCAN+rVV10 in our DFT code (PAW, 480 eV, dipole correction) relaxed up to 6 Å on each side of the interface, and the same atoms of each slab alone, for up to three pairs of endings. The values are those of the pair with the highest work of separation less the cost of its two cuts, which is the potential's less what the bare slabs gain in DFT. Band edges are those of the unstrained bulk crystals in HSE06, plus any spin–orbit shift from r²SCAN in VASP, lined up by the atoms' potentials in each slab's middle, and followed to the interface along any field there.", "check_against_measurements": {"summary": "The valence offsets were compared with published measurements on 103 pairs, whatever face was measured, and the conduction offsets on 40, many of them derived from measured gaps. They were 0.91 and 0.93 eV off (root mean square). Half of the valence offsets were within 0.38 eV, but 19 missed by over 1 eV, and the worst by 3.9 eV. Sorted afterwards, those with a face that is said to be made neutral by a partly filled plane, or with a warning of a field, did no better than predicting no change, and those with a gap of over 6 eV were about 1.2 eV off. The work and the dipole are unchecked. About a fifth of the library was added after this comparison: most of its magnets, ordered alloys and semimetals, every crystal of over 24 atoms, and those with Pr, Nd or a noble gas.", "properties": {"valence offset": {"bar": "missed, with a mean error in a change of 0.92 eV, against a bar of 0.35 and 1.76 for predicting no change", "least_change_taken_as_resolved": "0.95 eV"}, "conduction offset": {"bar": "missed, with a mean error in a change of 0.70 eV, against a bar of 0.35 and 1.42 for predicting no change", "least_change_taken_as_resolved": "0.95 eV"}}}, "known_limit": "Our DFT code often warns that a k-mesh, which is shifted off Γ, lacks the crystal's symmetry. For 107 bulk crystals with that warning, the HSE06 gaps were within 0.1 eV of VASP's. Its effect on the slabs is untested.", "warnings": ["Only those faces of Bi₂TeO₅ that have small cells were tried, so it may have one of lower energy.", "Nothing tests how far the two crystals would react in time, or whether this interface could be grown. Other faces, endings or oxygen contents can give very different values."], "caution": "Some of these results are doubtful; see the notes after them.", "substrate": {"formula": "SnF4", "space_group": "I4/mmm", "lattice_lengths_A": [4.065, 4.065, 7.606], "face": "(001)", "cells_in_the_ending": 1, "outer_planes_before_relaxing": "F, SnF₂ at 1.9 Å", "on_the_relaxed_bare_face": "each element's outermost atom lies at a depth of 0.0 Å for F and 1.9 Å for Sn", "hse06_gap_eV": 5.54, "r2scan_rvv10_gap_without_spin_orbit_coupling_eV": 4.07, "spin_orbit_coupling_included": true, "bare_ionisation_energy_eV": 12.5, "bare_electron_affinity_eV": 6.96}, "film": {"formula": "Bi2TeO5", "space_group": "Aem2", "lattice_lengths_A": [11.521, 16.439, 5.494], "face": "(100)", "cells_in_the_ending": 1, "outer_planes_before_relaxing": "O₂, BiTe₂ at 0.7 Å, O₂ at 1.6 Å, O₂ at 2.3 Å", "on_the_relaxed_bare_face": "each element's outermost atom lies at a depth of 0.0 Å for O, 0.6 Å for Te and 0.6 Å for Bi", "note": "The lattice lengths are the unstrained crystal's, and the bare levels the strained film's.", "hse06_gap_eV": 3.09, "r2scan_rvv10_gap_without_spin_orbit_coupling_eV": 2.47, "spin_orbit_coupling_included": true, "bare_ionisation_energy_eV": 6.0, "bare_electron_affinity_eV": 2.92}, "fit": "1 cell of Bi₂TeO₅(100) on 3 of SnF₄(001), with [001] along [110], in 49.6 Å² and 139 atoms; the film is strained by +4.9% and +4.6% in the plane and −3.8% along its normal", "values": {"valence_offset_eV": 4.94, "conduction_offset_eV": 2.49, "work_of_separation_J_per_m2": 0.25, "shortest_distance_across_A": 2.98, "interface_dipole_eV": -1.55, "alignment": "staggered (type II), with the lower conduction edge in SnF₄ and the higher valence edge in Bi₂TeO₅"}, "standard_errors": {"valence_offset_eV": 0.2, "conduction_offset_eV": 0.2, "interface_dipole_eV": 0.2}, "definitions": {"valence_offset_eV": "The film's valence edge less the substrate's.", "conduction_offset_eV": "The film's conduction edge less the substrate's.", "work_of_separation_J_per_m2": "The energy to part the interface into two relaxed slabs, with the film still strained.", "shortest_distance_across_A": "The shortest distance between an atom of the substrate and one of the film.", "interface_dipole_eV": "How far joining raises the film's levels against the substrate's, from where a common vacuum level puts them.", "standard_errors": "Rough allowances for tied endings, a field in a slab, charge in r²SCAN's bands or a semimetal's gap on the k-mesh. They aren't statistical, and leave out the method's own error."}, "search": ["the learned potential PET-MAD, with D3's dispersion, relaxed 32 placings, and has a work of separation of 0.49 J/m² for this one", "SnF₄ ends, before relaxing and in one cell of its face, in F, SnF₂ at 1.9 Å", "Bi₂TeO₅ ends, before relaxing and in one cell of its face, in O₂, BiTe₂ at 0.7 Å, O₂ at 1.6 Å, O₂ at 2.3 Å"], "other_endings": [], "bonding": "shortest distance across 2.98 Å (O–F, the film's atom first); contacts within 1.17 times their covalent radii and 0.7 Å of both atoms' shortest: none", "structure": {"cell_A": [[4.065, 4.065, 0.0], [-8.129, 4.065, 0.0], [0.0, 0.0, 56.0]], "symbols": "F Sn F F F F Sn F F F F Sn F F F F Sn F F F F Sn F F F F Sn F F F F Sn F F F F Sn F F F F Sn F F F F Sn F F F F Sn F F F F Sn F F F F Sn F F F F Sn F F F F Sn F F F O O Bi Te Te O O O O O Bi Bi Bi O O O O O O Bi Bi Bi O O O O O Te Te Bi O O O O Bi Te Te O O O O O Bi Bi Bi O O O O O O Bi Bi Bi O O O O O Te Te Bi O O", "substrate_atoms": 75, "positions_from_the_learned_potential_A": [[-4.08, 4.07, 7.33], [-4.07, 4.06, 9.2], [-4.07, 6.09, 9.19], [-2.04, 4.06, 9.19], [-4.07, 4.07, 11.09], [-2.03, 6.1, 11.23], [-2.03, 6.1, 13.12], [-2.03, 4.06, 13.12], [-4.06, 6.1, 13.12], [-2.03, 6.1, 15.02], [-4.06, 4.06, 15.02], [-4.06, 4.06, 16.92], [-4.06, 6.1, 16.92], [-2.03, 4.06, 16.92], [-4.06, 4.06, 18.82], [-2.03, 6.1, 18.82], [-2.03, 6.1, 20.72], [-2.03, 4.06, 20.72], [-4.06, 6.1, 20.72], [-2.03, 6.1, 22.64], [-4.08, 4.08, 22.64], [-4.05, 4.07, 24.52], [-4.05, 6.11, 24.68], [-2.01, 4.07, 24.6], [-3.98, 4.06, 26.42], [4.05, 4.07, 7.33], [-4.07, 8.13, 9.2], [-0.0, 2.03, 9.19], [-6.1, 4.06, 9.19], [-0.0, 0.0, 11.09], [2.03, 2.03, 11.23], [2.03, 2.03, 13.12], [-6.1, 4.06, 13.12], [0.0, 2.03, 13.12], [2.03, 2.03, 15.02], [0.0, 0.0, 15.02], [0.0, 0.0, 16.92], [0.0, 2.03, 16.92], [-6.1, 4.06, 16.92], [4.06, 4.06, 18.82], [2.03, 2.03, 18.82], [2.03, 2.03, 20.72], [-6.1, 4.06, 20.72], [0.0, 2.03, 20.72], [2.03, 2.04, 22.64], [-8.12, 4.06, 22.65], [-8.11, 4.07, 24.53], [0.01, 2.04, 24.65], [-6.08, 4.05, 24.68], [-0.01, 0.04, 26.44], [-0.01, 4.07, 7.33], [-0.0, 4.06, 9.2], [-0.0, 6.09, 9.19], [2.03, 4.06, 9.19], [-0.0, 4.07, 11.09], [-2.03, 2.03, 11.23], [-2.03, 2.03, 13.12], [2.03, 4.06, 13.12], [-0.0, 6.1, 13.12], [-2.03, 2.03, 15.02], [0.0, 4.06, 15.02], [0.0, 4.06, 16.92], [-0.0, 6.1, 16.92], [2.03, 4.06, 16.92], [-0.0, 4.06, 18.82], [-2.03, 2.03, 18.82], [-2.03, 2.03, 20.72], [2.03, 4.06, 20.72], [-0.0, 6.1, 20.72], [-2.03, 2.04, 22.64], [0.02, 4.07, 22.62], [0.02, 4.07, 24.49], [-4.06, 2.04, 24.64], [2.05, 4.07, 24.65], [-0.02, 4.06, 26.4], [-2.25, 2.29, 48.63], [-4.05, 7.91, 48.67], [1.9, 4.16, 48.14], [-2.1, 4.09, 48.09], [-6.35, 4.19, 48.12], [-0.43, 4.08, 47.22], [1.61, 1.8, 47.27], [-3.24, 4.08, 46.61], [-2.22, 7.15, 46.61], [2.44, 4.57, 46.22], [-0.28, 1.98, 45.3], [-4.15, 2.18, 45.18], [-4.08, 6.32, 45.23], [-2.11, 2.35, 44.16], [-7.95, 4.23, 44.18], [-4.34, 3.99, 43.96], [-2.3, 6.02, 44.03], [-5.92, 6.27, 43.81], [-0.08, 4.38, 43.82], [-6.11, 4.29, 42.76], [-2.11, 4.19, 42.8], [1.73, 3.98, 42.68], [0.39, 2.54, 41.77], [-4.27, 5.16, 41.39], [-1.13, 6.0, 41.35], [3.57, 3.87, 40.71], [-2.43, 2.27, 40.7], [-4.22, 6.28, 39.89], [-4.11, 2.11, 39.87], [-0.19, 2.07, 39.85], [-5.95, 5.9, 39.24], [0.03, 4.38, 39.3], [-2.0, 2.35, 37.61], [-3.92, 7.93, 37.66], [1.85, 4.1, 37.05], [-2.07, 4.14, 37.04], [-6.25, 4.24, 37.02], [-0.39, 4.3, 36.2], [1.55, 1.83, 36.19], [-3.16, 3.96, 35.55], [-2.23, 7.18, 35.52], [2.42, 4.57, 35.14], [-0.3, 1.95, 34.23], [-4.15, 2.16, 34.1], [-4.07, 6.32, 34.14], [-2.11, 2.35, 33.07], [-7.95, 4.23, 33.09], [-4.34, 3.99, 32.88], [-2.3, 6.02, 32.94], [-5.93, 6.25, 32.85], [-0.1, 4.35, 32.71], [-6.17, 4.34, 31.63], [-2.22, 4.22, 31.73], [1.67, 3.89, 31.56], [0.64, 2.11, 30.79], [-4.32, 5.33, 30.42], [-1.21, 6.37, 30.23], [3.75, 3.9, 29.53], [-2.39, 2.56, 29.63], [-4.24, 6.24, 28.79], [0.04, 6.03, 28.9], [-0.01, 2.06, 28.82], [-5.99, 5.94, 28.16], [0.32, 4.23, 29.41]], "relaxed_positions_A": [[-4.08, 4.07, 7.33], [-4.07, 4.06, 9.2], [-4.07, 6.09, 9.19], [-2.04, 4.06, 9.19], [-4.07, 4.07, 11.09], [-2.03, 6.1, 11.23], [-2.03, 6.1, 13.12], [-2.03, 4.06, 13.12], [-4.06, 6.1, 13.12], [-2.03, 6.1, 15.02], [-4.06, 4.06, 15.02], [-4.06, 4.06, 16.92], [-4.06, 6.1, 16.92], [-2.03, 4.06, 16.92], [-4.06, 4.06, 18.82], [-2.03, 6.1, 18.82], [-2.03, 6.1, 20.72], [-2.03, 4.06, 20.72], [-4.06, 6.1, 20.72], [-2.03, 6.1, 22.63], [-4.08, 4.08, 22.65], [-4.06, 4.07, 24.53], [-4.06, 6.11, 24.64], [-2.02, 4.07, 24.55], [-3.97, 4.06, 26.42], [4.05, 4.07, 7.33], [-4.07, 8.13, 9.2], [-0.0, 2.03, 9.19], [-6.1, 4.06, 9.19], [-0.0, 0.0, 11.09], [2.03, 2.03, 11.23], [2.03, 2.03, 13.12], [-6.1, 4.06, 13.12], [0.0, 2.03, 13.12], [2.03, 2.03, 15.02], [0.0, 0.0, 15.02], [0.0, 0.0, 16.92], [0.0, 2.03, 16.92], [-6.1, 4.06, 16.92], [4.06, 4.06, 18.82], [2.03, 2.03, 18.82], [2.03, 2.03, 20.72], [-6.1, 4.06, 20.72], [0.0, 2.03, 20.72], [2.03, 2.03, 22.63], [-8.11, 4.06, 22.65], [-8.12, 4.07, 24.54], [0.01, 2.04, 24.59], [-6.09, 4.05, 24.65], [-0.03, 0.05, 26.43], [-0.01, 4.07, 7.33], [-0.0, 4.06, 9.2], [-0.0, 6.09, 9.19], [2.03, 4.06, 9.19], [-0.0, 4.07, 11.09], [-2.03, 2.03, 11.23], [-2.03, 2.03, 13.12], [2.03, 4.06, 13.12], [0.0, 6.1, 13.12], [-2.03, 2.03, 15.02], [0.0, 4.06, 15.02], [0.0, 4.06, 16.92], [0.0, 6.1, 16.92], [2.03, 4.06, 16.92], [0.0, 4.06, 18.82], [-2.03, 2.03, 18.82], [-2.03, 2.03, 20.72], [2.03, 4.06, 20.72], [0.0, 6.1, 20.72], [-2.03, 2.04, 22.63], [0.02, 4.07, 22.62], [0.01, 4.07, 24.5], [-4.06, 2.03, 24.61], [2.04, 4.08, 24.61], [-0.03, 4.04, 26.4], [-2.26, 2.28, 48.63], [-4.06, 7.91, 48.67], [1.9, 4.16, 48.13], [-2.11, 4.09, 48.08], [-6.36, 4.19, 48.11], [-0.44, 4.08, 47.21], [1.61, 1.79, 47.26], [-3.25, 4.08, 46.61], [-2.23, 7.14, 46.6], [2.43, 4.57, 46.21], [-0.29, 1.97, 45.29], [-4.16, 2.18, 45.17], [-4.09, 6.32, 45.22], [-2.12, 2.35, 44.16], [-7.96, 4.23, 44.17], [-4.35, 3.99, 43.96], [-2.31, 6.01, 44.02], [-5.93, 6.26, 43.8], [-0.09, 4.38, 43.82], [-6.11, 4.29, 42.76], [-2.12, 4.19, 42.79], [1.72, 3.98, 42.67], [0.38, 2.53, 41.76], [-4.28, 5.16, 41.38], [-1.14, 6.0, 41.35], [3.57, 3.86, 40.71], [-2.43, 2.26, 40.7], [-4.23, 6.27, 39.88], [-4.12, 2.11, 39.86], [-0.2, 2.06, 39.85], [-5.96, 5.9, 39.23], [0.02, 4.38, 39.3], [-2.01, 2.34, 37.6], [-3.93, 7.93, 37.66], [1.84, 4.09, 37.05], [-2.08, 4.14, 37.03], [-6.26, 4.23, 37.01], [-0.4, 4.29, 36.19], [1.54, 1.82, 36.18], [-3.17, 3.96, 35.55], [-2.24, 7.18, 35.52], [2.41, 4.57, 35.13], [-0.31, 1.95, 34.22], [-4.15, 2.16, 34.09], [-4.08, 6.32, 34.13], [-2.12, 2.35, 33.07], [-7.96, 4.23, 33.09], [-4.35, 3.99, 32.87], [-2.31, 6.01, 32.93], [-5.94, 6.25, 32.83], [-0.11, 4.36, 32.68], [-6.19, 4.33, 31.66], [-2.23, 4.21, 31.74], [1.67, 3.89, 31.57], [0.6, 2.12, 30.8], [-4.31, 5.32, 30.41], [-1.21, 6.33, 30.2], [3.74, 3.9, 29.52], [-2.41, 2.6, 29.57], [-4.24, 6.24, 28.8], [0.04, 6.03, 28.87], [-0.0, 2.06, 28.83], [-5.99, 5.93, 28.18], [0.38, 4.24, 29.35]], "largest_force_eV_per_A": 0.027}, "notes_on_the_results": {"warnings": ["The slab of SnF₄ carries a field, by which its levels are put 0.12 eV lower at the interface than in its middle. The values are less sure for that.", "In r²SCAN's narrower gaps the two crystals' bands overlap, so charge that passes between them may make the offsets too small.", "In the joined cell, through much of the slab of Bi₂TeO₅, some distances between neighbours have changed by about 0.3 Å beyond any strain, so it may no longer have the structure that is named."]}, "run_times": ["structure search with the learned potential PET-MAD and D3 (139 atoms): 504 s on 16 vCPUs (AMD EPYC).", "r²SCAN+rVV10 potentials and edges of a bulk crystal in our DFT code, 2 runs (5 to 32 atoms): 5 to 11 s each on 16 vCPUs (AMD EPYC).", "HSE06 band edges of a bulk crystal in our DFT code (5 atoms): 6 s on 16 vCPUs (AMD EPYC).", "HSE06 band edges of a bulk crystal in our DFT code (32 atoms): 25 s on 60 vCPUs (AMD EPYC).", "r²SCAN+rVV10 relaxation of a slab in our DFT code, 3 runs (64 to 139 atoms): 75 to 343 s each on 16 vCPUs (Intel Xeon).", "r²SCAN+rVV10 single point of a slab in our DFT code, 3 runs (64 to 139 atoms): 60 to 277 s each on 16 vCPUs (Intel Xeon)."]}